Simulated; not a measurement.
{"formula": "LiSr2TcN4", "space_group": "P2_1/m", "property": "elastic stiffness", "method": {"name": "r²SCAN, from the stresses under strains of about 1% with the atoms relaxed, at 0 K", "program": "dft", "known_error": "In our tests of r²SCAN on semiconductors and insulators without moments, the bulk modulus was typically 6% from the measured one (167 crystals), and the shear modulus 4%, mostly too high (57)."}, "notes": ["The constants are the independent ones, in Voigt's notation, with x along a and y in the plane of a and b.", "The first three moduli are a polycrystal's, as Hill's means of Reuss's and Voigt's bounds, and they give the sound speeds and the Debye temperature. The hydrostatic bulk modulus is a single crystal's, in the limit of zero pressure. The minimum conductivity is Cahill's estimate of what vibrations alone would carry in the same solid fully disordered, at high temperature, and isn't the crystal's.", "An elastically stable crystal can still have unstable vibrations.", "The remaining notes are on the crystal's structure and ground state.", "The gap in r²SCAN is typically 20 to 30% too narrow, by our tests."], "values": {"bulk_modulus_GPa": 82.0, "shear_modulus_GPa": 44.9, "young_modulus_GPa": 114, "poisson_ratio": 0.27, "elastically_stable": true, "elastic_constants_GPa": {"C11": 183, "C12": 42.3, "C13": 57.4, "C22": 162, "C23": 36.9, "C33": 129, "C44": 48.0, "C55": 44.9, "C66": 29.0, "C15": 5.1, "C25": 2.5, "C35": -3.5, "C46": -6.1}, "density_g_per_cm3": 4.74, "hydrostatic_bulk_modulus_GPa": 81.0, "bulk_modulus_bounds_GPa": [81.0, 83.0], "shear_modulus_bounds_GPa": [42.9, 46.8], "universal_anisotropy_index": 0.48, "bulk_over_shear_modulus": 1.83, "young_moduli_along_x_y_z_GPa": [152, 147, 107], "linear_compressibilities_along_x_y_z_per_TPa": [2.85, 4.25, 5.25], "longitudinal_sound_speed_km_per_s": 5.47, "transverse_sound_speed_km_per_s": 3.08, "mean_sound_speed_km_per_s": 3.42, "debye_temperature_K": 416, "minimum_lattice_thermal_conductivity_W_per_m_K": 1.1}, "structure": {"cell": {"a": 6.14, "b": 5.811, "c": 6.879, "beta": 106.35}, "sites": [["Li", "2e", 0.193, 0.25, 0.3102], ["Sr", "2e", 0.721, 0.25, 0.4327], ["Sr", "2e", 0.76, 0.25, 0.9433], ["Tc", "2e", 0.2157, 0.25, 0.7977], ["N", "2e", 0.3791, 0.25, 0.0605], ["N", "2e", 0.3989, 0.25, 0.6288], ["N", "4f", 0.0293, 0.0055, 0.7477]], "relaxed_in": "r²SCAN", "starting_structure": "a guess, made by putting other elements into another crystal's structure, and relaxing or resizing it with learned potentials"}, "ground_state": {"method": "r²SCAN", "program": "dft", "energy_above_hull_meV_per_atom": 0, "magnetic_order": "none"}, "run_times": {"this_property": ["r²SCAN relaxation in a fixed cell for the elastic constants, 9 runs (16 atoms, 80 k-points): from 6 s (4 steps) to 30 s (5 steps) on 16 vCPUs, summing to 2.5 min."]}}